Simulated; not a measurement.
{"formula": "Ta4Nb4Pt", "space_group": "I4/mmm", "property": "Bader charges", "method": {"name": "r²SCAN, with Bader's analysis of the density", "program": "our DFT code", "known_error": "In our tests on over 100 crystals, our DFT code's and VASP's mean charges of an element differed by 0.01 e in the median, and by about 0.3 e at most, in perchlorates, where our DFT code's match a calculation with all the electrons."}, "notes": ["A Bader charge is not an oxidation state: in a salt it's usually smaller, and in an alloy it also counts how the atoms share the space.", "Our own script averages the atoms' charges, and gives any maximum of the density on a bond between two like atoms of a non-metal or metalloid to those atoms.", "Electrons between the atoms, as in an electride, count as an atom's unless the density has a maximum there.", "The values leave out spin–orbit coupling."], "values": {"mean_charges_e": {"Ta": 0.26, "Nb": 0.18, "Pt": -1.78}, "mean_basin_volumes_Å3": {"Ta": 17.3, "Nb": 16.8, "Pt": 22.2}}, "structure": {"cell": {"a": 9.709, "c": 3.36}, "sites": [["Ta", "8h", 0.3342, 0.3342, 0], ["Nb", "8i", 0.3313, 0, 0], ["Pt", "2a", 0, 0, 0]], "relaxed_in": "r²SCAN", "starting_structure": "a guess, made by putting other elements into another crystal's structure, and relaxing or resizing it with learned potentials"}, "ground_state": {"method": "r²SCAN", "program": "our DFT code", "energy_above_hull_meV_per_atom": 0, "magnetic_order": "none"}, "run_times": {"this_property": ["Our DFT code, r²SCAN single point with Bader charges (9 atoms, 648 k-points): 49 s on 4 vCPUs (AMD EPYC)."]}}